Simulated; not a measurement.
{"formula": "In2SiS3", "space_group": "P-1", "property": "phonon spectrum", "method": {"name": "harmonic phonons by finite displacements in r²SCAN+rVV10", "program": "The DFT code for the forces and phonopy 4.13 for the interpolation, with our own scripts for the force constants and sums", "known_error": "In our tests of r²SCAN on insulators without moments, the highest optical frequency at Γ, without any longitudinal shift, was typically 1.3% from the measured one (91 crystals) and the entropy at 298 K 1.2% (62), with nine in ten within about 6 and 4%, but one soft polar mode was 30% too low."}, "notes": ["The force constants are from frozen waves at 8 distinct wavevectors, on a superlattice that is at least 12 Å across.", "The LO–TO splitting is from Born charges and ε∞ found by perturbation theory with r²SCAN.", "The optical frequencies at Γ are without the shift of the longitudinal modes.", "The sums over the modes are given whether or not the crystal survives to each temperature, and leave out anharmonicity and thermal expansion.", "An instability between the calculated wavevectors could be missed, as could a weak one to a uniform strain.", "The Debye temperature is that of a Debye spectrum with the same mean frequency, and can lie far from the usual one, which rests on the sound waves.", "The dispersion's lines are in the reciprocal axes of the conventional cell, and run from Γ up to the wave that doubles the primitive cell. A point with * is interpolated, which is least sure for the lowest branches, and can make a real mode imaginary. At ζ = 0 the longitudinal modes have their shift for that direction.", "Wavevectors q are in the reciprocal axes of the conventional cell."], "caution": "The crystal's structure or ground state is in some doubt; see the notes after the results.", "structure": {"cell": {"a": 6.379, "b": 6.73, "c": 8.462, "alpha": 107.47, "beta": 94.14, "gamma": 116.65}, "sites": [["In", "2i", 0.0952, 0.361, 0.1767], ["In", "2i", 0.3612, 0.2504, 0.5639], ["Si", "2i", 0.4534, 0.0316, 0.1673], ["S", "2i", 0.1092, 0.9488, 0.2095], ["S", "2i", 0.279, 0.8249, 0.6094], ["S", "2i", 0.4385, 0.728, 0.9718]], "relaxed_in": "r²SCAN+rVV10", "starting_structure": "a guess, made by putting other elements into another crystal's structure, and relaxing or resizing it with learned potentials"}, "values": {"has_imaginary_modes": false, "highest_frequency_cm-1": 571, "optical_frequencies_at_gamma_cm-1": [32, 32, 46, 47, 54, 54, 64, 67, 77, 77, 94, 94, 103, 108, 118, 127, 149, 170, 179, 196, 197, 210, 231, 233, 275, 376, 395, 404, 493, 524, 550, 556, 564], "highest_longitudinal_frequency_at_gamma_cm-1": 571, "frequencies_at_zone_boundary_cm-1": {"q = (1/2, 1/2, 0)": [22, 32, 34, 38, 45, 47, 49, 55, 59, 71, 72, 83, 88, 97, 106, 108, 117, 124, 126, 172, 175, 185, 197, 211, 218, 232, 234, 271, 375, 394, 401, 489, 529, 553, 560, 565], "q = (0, 0, 1/2)": [24, 29, 31, 33, 36, 43, 49, 52, 61, 69, 70, 77, 82, 100, 102, 103, 116, 116, 128, 169, 170, 186, 196, 200, 219, 229, 238, 277, 377, 395, 404, 510, 528, 555, 560, 563], "q = (0, 1/2, 1/2)": [24, 25, 28, 38, 39, 42, 52, 56, 61, 63, 63, 78, 84, 95, 102, 104, 123, 126, 131, 154, 173, 188, 195, 205, 217, 237, 241, 276, 376, 395, 401, 497, 529, 553, 554, 559], "q = (1/2, 0, 1/2)": [25, 33, 34, 37, 39, 40, 48, 53, 59, 65, 72, 82, 87, 101, 101, 105, 107, 120, 127, 155, 162, 179, 192, 197, 214, 230, 233, 274, 375, 395, 403, 501, 523, 556, 565, 566], "q = (0, 1/2, 0)": [27, 31, 37, 38, 42, 47, 48, 55, 55, 61, 75, 80, 85, 95, 105, 109, 119, 126, 130, 176, 180, 189, 199, 208, 222, 236, 239, 273, 376, 395, 401, 493, 529, 549, 558, 560], "q = (1/2, 1/2, 1/2)": [28, 30, 36, 40, 46, 46, 50, 55, 63, 66, 74, 77, 86, 105, 109, 113, 121, 131, 142, 173, 173, 190, 194, 201, 219, 237, 241, 272, 376, 394, 401, 492, 528, 555, 556, 564], "q = (1/2, 0, 0)": [28, 28, 35, 36, 39, 43, 45, 57, 58, 66, 73, 81, 87, 94, 108, 110, 112, 124, 133, 150, 181, 192, 195, 196, 206, 230, 236, 275, 375, 395, 403, 492, 522, 558, 563, 566]}, "dispersion_cm-1": {"(ζ, 0, 0)": {"ζ = 0": [0, 0, 0, 32, 33, 46, 47, 54, 54, 67, 67, 77, 80, 94, 103, 104, 118, 127, 131, 151, 170, 179, 196, 197, 210, 231, 243, 275, 376, 395, 404, 494, 524, 550, 564, 567], "ζ = 1/4*": [17, 22, 29, 37, 40, 43, 47, 52, 55, 64, 71, 77, 84, 95, 105, 110, 115, 123, 131, 150, 176, 185, 193, 198, 210, 230, 238, 275, 375, 395, 404, 493, 523, 555, 564, 566], "ζ = 1/2": [28, 28, 35, 36, 39, 43, 45, 57, 58, 66, 73, 81, 87, 94, 108, 110, 112, 124, 133, 150, 181, 192, 195, 196, 206, 230, 236, 275, 375, 395, 403, 492, 522, 558, 563, 566]}, "(0, ζ, 0)": {"ζ = 0": [0, 0, 0, 33, 33, 46, 47, 54, 54, 64, 67, 77, 77, 94, 100, 108, 118, 124, 127, 149, 170, 179, 197, 207, 219, 231, 239, 275, 376, 395, 404, 493, 531, 550, 556, 564], "ζ = 1/4*": [22, 26, 29, 33, 40, 43, 46, 49, 56, 63, 72, 77, 83, 94, 104, 110, 118, 125, 129, 163, 176, 183, 198, 208, 220, 233, 240, 274, 376, 395, 402, 493, 530, 550, 557, 562], "ζ = 1/2": [27, 31, 37, 38, 42, 47, 48, 55, 55, 61, 75, 80, 85, 95, 105, 109, 119, 126, 130, 176, 180, 189, 199, 208, 222, 236, 239, 273, 376, 395, 401, 493, 529, 549, 558, 560]}, "(0, 0, ζ)": {"ζ = 0": [0, 0, 0, 33, 38, 46, 47, 54, 56, 65, 67, 77, 83, 94, 95, 107, 118, 127, 127, 157, 170, 179, 196, 197, 226, 231, 236, 275, 377, 395, 404, 510, 527, 550, 560, 564], "ζ = 1/4*": [16, 17, 30, 33, 42, 42, 48, 51, 55, 64, 71, 76, 84, 91, 102, 113, 116, 120, 124, 162, 176, 180, 193, 199, 224, 230, 237, 276, 377, 395, 404, 510, 528, 552, 560, 564], "ζ = 1/2": [24, 29, 31, 33, 36, 43, 49, 52, 61, 69, 70, 77, 82, 100, 102, 103, 116, 116, 128, 169, 170, 186, 196, 200, 219, 229, 238, 277, 377, 395, 404, 510, 528, 555, 560, 563]}}, "density_of_states": {"bin_width_cm-1": 40, "percent_of_modes": [12, 21, 14, 7, 11, 10, 4, 0, 0, 6, 3, 0, 3, 7, 4]}, "mean_frequency_cm-1": 197, "mean_frequency_by_element_cm-1": {"In": 60, "Si": 384, "S": 227}, "debye_temperature_of_the_mean_frequency_K": 378, "widest_gap_cm-1": 97, "branch_groups": [{"branches": 19, "range_cm-1": [0, 142], "kinetic_energy_percent": {"In": 62, "S": 32}}, {"branches": 8, "range_cm-1": [149, 245], "kinetic_energy_percent": {"S": 86, "Si": 10}}, {"branches": 1, "range_cm-1": [271, 277], "kinetic_energy_percent": {"S": 74, "Si": 26}}, {"branches": 1, "range_cm-1": [374, 377], "kinetic_energy_percent": {"S": 95}}, {"branches": 2, "range_cm-1": [394, 404], "kinetic_energy_percent": {"S": 73, "Si": 27}}, {"branches": 2, "range_cm-1": [489, 534], "kinetic_energy_percent": {"Si": 61, "S": 39}}, {"branches": 3, "range_cm-1": [549, 571], "kinetic_energy_percent": {"Si": 65, "S": 35}}], "zero_point_energy_meV_per_atom": 36.7, "vibrational_free_energy_meV_per_atom": {"50 K": 35, "100 K": 29, "200 K": 4, "298 K": -30, "600 K": -176, "1000 K": -427}, "vibrational_entropy_J_per_K_mol_atoms": {"50 K": 7.9, "100 K": 16.7, "200 K": 29.1, "298 K": 37.6, "600 K": 54.0, "1000 K": 66.5}, "isochoric_heat_capacity_J_per_K_mol_atoms": {"50 K": 9.9, "100 K": 15.4, "200 K": 20.2, "298 K": 22.3, "600 K": 24.2, "1000 K": 24.7}, "isochoric_specific_heat_at_298_K_J_per_g_K": 0.378, "mean_on_site_force_constant_N_per_m": {"In": 32, "Si": 301, "S": 136}, "rms_displacement_along_one_axis_at_298_K_Å": {"In": 0.192, "Si": 0.131, "S": 0.149}, "rms_displacement_along_one_axis_at_0_K_Å": {"In": 0.056, "Si": 0.053, "S": 0.061}, "rms_displacement_by_axis_at_298_K_Å": {"In": {"a": 0.197, "b": 0.179, "c": 0.207}, "Si": {"a": 0.129, "b": 0.134, "c": 0.116}, "S": {"a": 0.146, "b": 0.153, "c": 0.138}}}, "ground_state": {"method": "r²SCAN+rVV10", "program": "dft", "energy_above_hull_meV_per_atom": 83, "magnetic_order": "none"}, "notes_on_the_results": {"notes": ["The zone's boundary is listed only where a wave doubles the cell. The softest mode there has 100% of its kinetic energy on In. In moves furthest.", "The remaining notes are on the crystal's structure and ground state.", "The crystal's strongest bonds, judged by their lengths, formed layers before its relaxation, and now form a three-dimensional network.", "At its size, the gap in r²SCAN+rVV10 is typically 20 to 40% too narrow, by our tests, and can be under half the real one."]}, "run_times": {"this_property": ["r²SCAN+rVV10 single point, 163 runs: from 17 s (12 atoms, 256 k-points) to 86 s (24 atoms, 128 k-points) on 16 vCPUs, summing to 2.0 h.", "r²SCAN DFPT permittivity and Born charges with their ground state (12 atoms, 90 k-points, 245-point k-mesh for the density and further k-points of its own for the field's response): 2.7 min on 16 vCPUs (AMD EPYC).", "phonopy, phonon spectrum and thermal properties from given force constants (12 atoms): 4 s on 4 vCPUs (AMD EPYC).", "phonopy, phonon density of states from given force constants (12 atoms): 3 s on 4 vCPUs (AMD EPYC).", "phonopy, phonon dispersion from given force constants (12 atoms): 2 s on 4 vCPUs (AMD EPYC).", "Together these used 33 vCPU-hours."]}}